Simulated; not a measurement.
{"formula": "Ca5Sb3F", "space_group": "I4/mcm", "property": "Raman spectrum", "method": {"name": "harmonic modes at Γ, from force constants by displacements in r²SCAN+rVV10, and Born charges and Raman tensors by perturbation theory in r²SCAN, with Placzek's formula for a powder's areas at 532 nm and 300 K, off resonance", "program": "The DFT code, with our own scripts for the modes, their symmetries and their areas", "known_error": "In our tests on 40 insulators, half of 110 measured Raman lines were met within 1.4%, and nine in ten within 7%; the line of largest area was the one that is measured strongest in 8 of 10 crystals (whose spectra we took from memory), and no efficiency was set against a measured one."}, "notes": ["Strongest means of largest area. Widths aren't calculated, and a narrow line may stand taller.", "Only a few kinds of bond are examined in naming a mode's motion, so it may also stretch others.", "The values leave out spin–orbit coupling.", "The remaining notes are on the crystal's structure and ground state.", "Without spin–orbit coupling, a narrow gap in r²SCAN+rVV10 of a compound of Sb, Te, Hg or Tl can be too wide as well as too narrow.", "With spin–orbit coupling a gap in r²SCAN+rVV10 is usually too narrow, so it needn't be nearer the real one than the gap without."], "caution": "Some of these results are doubtful; see the notes after them.", "values": {"lines_allowed_by_symmetry": 15, "strongest_line_cm-1": 278, "strongest_line_percent_of_area": 36, "strongest_line_efficiency_1e-9_per_cm_per_sr": 6100, "total_efficiency_1e-9_per_cm_per_sr": 17000, "lines": [{"frequency_cm-1": 54, "symmetry": "Eg", "area_percent_of_strongest": 2, "kinetic_energy_and_motion": "Sb 76%, Ca 22%"}, {"frequency_cm-1": 75, "symmetry": "Eg", "area_percent_of_strongest": "<1", "kinetic_energy_and_motion": "Sb 83%"}, {"frequency_cm-1": 89, "symmetry": "B1g", "area_percent_of_strongest": 1, "kinetic_energy_and_motion": "Sb 73%, Ca 27%"}, {"frequency_cm-1": 104, "symmetry": "B2g", "area_percent_of_strongest": 28, "kinetic_energy_and_motion": "Sb 61%, Ca 34%"}, {"frequency_cm-1": 124, "symmetry": "A1g", "area_percent_of_strongest": 77, "kinetic_energy_and_motion": "Sb 91%"}, {"frequency_cm-1": 124, "symmetry": "Eg", "area_percent_of_strongest": 4, "kinetic_energy_and_motion": "Ca 84%, Sb 16%"}, {"frequency_cm-1": 128, "symmetry": "B1g", "area_percent_of_strongest": 7, "kinetic_energy_and_motion": "Ca 73%, Sb 27%"}, {"frequency_cm-1": 141, "symmetry": "Eg", "area_percent_of_strongest": 8, "kinetic_energy_and_motion": "Ca 93%"}, {"frequency_cm-1": 181, "symmetry": "Eg", "area_percent_of_strongest": "<1", "kinetic_energy_and_motion": "Ca 58%, F 22%, Sb 20%"}, {"frequency_cm-1": 192, "symmetry": "B2g", "area_percent_of_strongest": "<1", "kinetic_energy_and_motion": "Ca 60%, Sb 35%"}, {"frequency_cm-1": 205, "symmetry": "A1g", "area_percent_of_strongest": 41, "kinetic_energy_and_motion": "Ca 93%"}, {"frequency_cm-1": 220, "symmetry": "B2g", "area_percent_of_strongest": 9, "kinetic_energy_and_motion": "Ca 86%"}, {"frequency_cm-1": 268, "symmetry": "Eg", "area_percent_of_strongest": 1, "kinetic_energy_and_motion": "F 70%, Ca 30%; stretches Ca–F"}, {"frequency_cm-1": 278, "symmetry": "A1g", "area_percent_of_strongest": 100, "kinetic_energy_and_motion": "Ca 97%"}, {"frequency_cm-1": 309, "symmetry": "B2g", "area_percent_of_strongest": "<1", "kinetic_energy_and_motion": "F 81%, Ca 19%; stretches Ca–F"}], "optical_modes_by_where_symmetry_allows_them": {"Raman": "3A1g + 2B1g + 4B2g + 6Eg", "infrared": "5A2u + 8Eu", "neither Raman nor infrared": "2A1u + 3A2g + 3B1u + B2u"}, "mean_electronic_permittivity": 9.35}, "structure": {"cell": {"a": 8.442, "c": 13.827}, "sites": [["Ca", "4c", 0, 0, 0], ["Ca", "16l", 0.148, 0.648, 0.1411], ["Sb", "4a", 0, 0, 0.25], ["Sb", "8h", 0.3438, 0.8438, 0], ["F", "4b", 0, 0.5, 0.25]], "relaxed_in": "r²SCAN+rVV10", "starting_structure": "a guess, made by putting other elements into another crystal's structure, and relaxing or resizing it with learned potentials"}, "ground_state": {"method": "r²SCAN+rVV10", "program": "dft", "energy_above_hull_meV_per_atom": 0, "magnetic_order": "none"}, "notes_on_the_results": {"notes": ["The line at 124 cm⁻¹ is 77% as strong as the strongest, so the calculation's error could make them change places.", "In the vibration at 278 cm⁻¹, with the largest move of an atom taken as 0.1 Å, the first-order changes of length include +0.10 Å for Ca–F (2.32 Å long) and −0.11 to +0.01 Å for Ca–Sb (3.05 to 3.56 Å long, and changing most at 3.05).", "For the three strongest lines, the sites with at least 15% of the kinetic energy are: Ca2 (97%) in the A1g line at 278 cm⁻¹; Sb2 (91%) in the A1g line at 124 cm⁻¹; Ca2 (93%) in the A1g line at 205 cm⁻¹. An element's sites are numbered in the structure's order.", "With a least direct gap of only 1.00 eV in r²SCAN+rVV10, the Raman strengths are rough, and in our test a gap of 1.2 eV gave ZnO the wrong strongest line. They grow fast as a gap narrows, so any error in the gap shows in them, and a laser of 2.33 eV that is near the real gap, or above it, gives other strengths, by resonance.", "A separate calculation of its harmonic spectrum, by frozen waves, found no imaginary mode at its own wavevectors."]}, "run_times": {"this_property": ["r²SCAN+rVV10 finite-difference Γ-point phonons with their ground state (18 atoms, 75 k-points): 80 s on 16 vCPUs (AMD EPYC).", "r²SCAN DFPT permittivity and Born charges with their ground state (18 atoms, 75 k-points, 7×7×7 k-mesh for the density and further k-points of its own for the field's response): 2.5 min on 16 vCPUs (AMD EPYC).", "r²SCAN DFPT Raman tensors and χ⁽²⁾ with their ground state (18 atoms, 3×3×3 k-mesh, 5×5×5 k-mesh for the density and further k-points of its own for the field's response): 24 min on 16 vCPUs (Intel Xeon).", "Together these used 7.4 vCPU-hours."]}}